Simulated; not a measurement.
{"material": "P6₃/mmc WSe₂(0001) on R-3m Sb₂Te₂Se(0001)", "family": "junctions of semiconductors and insulators", "design": {"substrate": "Sb2Te2Se", "film": "WSe2", "fit": 1}, "method": "One abrupt interface between two stoichiometric slabs in vacuum, at 0 K, with the film strained to the substrate. Indices are on the axes of each space group's standard setting. Each crystal was relaxed beforehand in r²SCAN+rVV10 in VASP. The learned potential PET-MAD ranked its faces and endings, and with D3 chose the arrangement, and but for magnetic metals and some other magnets set the film's thinning and inner displacements and each slab's far face, which DFT holds as they are. r²SCAN+rVV10 in our DFT code (PAW, 480 eV, dipole correction) relaxed up to 6 Å on each side of the interface, and the same atoms of each slab alone, for up to three pairs of endings. The values are those of the pair with the highest work of separation less the cost of its two cuts, which is the potential's less what the bare slabs gain in DFT. Band edges are those of the unstrained bulk crystals in HSE06, plus any spin–orbit shift, lined up by the atoms' potentials in each slab's middle, and followed to the interface along any field there. The spin–orbit shifts of Sb₂Te₂Se are HSE06's own, on that build. They're how far the whole zone's edges move, against the mean potential, when the coupling is turned on. The spin–orbit shifts of WSe₂ are from r²SCAN in VASP.", "check_against_measurements": {"summary": "The valence offsets were compared with published measurements on 103 pairs, whatever face was measured, and the conduction offsets on 40, many of them derived from measured gaps. They were 0.91 and 0.93 eV off (root mean square). Half of the valence offsets were within 0.38 eV, but 19 missed by over 1 eV, and the worst by 3.9 eV. Sorted afterwards, those with a face that is said to be made neutral by a partly filled plane, or with a warning of a field, did no better than predicting no change, and those with a gap of over 6 eV were about 1.2 eV off. The work and the dipole are unchecked. About a fifth of the library was added after this comparison: most of its magnets, ordered alloys and semimetals, every crystal of over 24 atoms, and those with Pr, Nd or a noble gas.", "properties": {"valence offset": {"bar": "missed, with a mean error in a change of 0.92 eV, against a bar of 0.35 and 1.76 for predicting no change", "least_change_taken_as_resolved": "0.95 eV"}, "conduction offset": {"bar": "missed, with a mean error in a change of 0.70 eV, against a bar of 0.35 and 1.42 for predicting no change", "least_change_taken_as_resolved": "0.95 eV"}}}, "known_limit": "Our DFT code often warns that a k-mesh, which is shifted off Γ, lacks the crystal's symmetry. For 107 bulk crystals with that warning, the HSE06 gaps were within 0.1 eV of VASP's. Its effect on the slabs is untested.", "warnings": ["Nothing tests how far the two crystals would react in time, or whether this interface could be grown. Other faces, endings or oxygen contents can give very different values."], "caution": "Some of these results are doubtful; see the notes after them.", "substrate": {"formula": "Sb2Te2Se", "space_group": "R-3m", "lattice_lengths_A": [4.199, 4.199, 30.421], "face": "(0001)", "cells_in_the_ending": 1, "outer_planes_before_relaxing": "Te, Sb at 1.7 Å", "on_the_relaxed_bare_face": "each element's outermost atom lies at a depth of 0.0 Å for Te, 1.7 Å for Sb and 3.5 Å for Se", "hse06_gap_eV": null, "r2scan_rvv10_gap_without_spin_orbit_coupling_eV": 0.17, "spin_orbit_coupling_included": true, "bare_ionisation_energy_eV": null, "bare_electron_affinity_eV": null}, "film": {"formula": "WSe2", "space_group": "P6_3/mmc", "lattice_lengths_A": [3.299, 3.299, 13.083], "face": "(0001)", "cells_in_the_ending": 1, "outer_planes_before_relaxing": "Se, W at 1.7 Å", "on_the_relaxed_bare_face": "each element's outermost atom lies at a depth of 0.0 Å for Se and 1.7 Å for W", "note": "The lattice lengths are the unstrained crystal's, and the bare levels the strained film's.", "hse06_gap_eV": 1.4, "r2scan_rvv10_gap_without_spin_orbit_coupling_eV": 1.12, "spin_orbit_coupling_included": true, "bare_ionisation_energy_eV": 4.92, "bare_electron_affinity_eV": 3.52}, "fit": "7 cells of WSe₂(0001) on 4 of Sb₂Te₂Se(0001), with [1-540] along [1-210], in 61.1 Å² and 144 atoms; the film is strained by −3.8% and −3.8% in the plane and +2.4% along its normal", "values": {"valence_offset_eV": null, "conduction_offset_eV": null, "work_of_separation_J_per_m2": 0.29, "shortest_distance_across_A": 3.66, "interface_dipole_eV": -0.01, "alignment": null}, "standard_errors": {}, "definitions": {"valence_offset_eV": "The film's valence edge less the substrate's.", "conduction_offset_eV": "The film's conduction edge less the substrate's.", "work_of_separation_J_per_m2": "The energy to part the interface into two relaxed slabs, with the film still strained.", "shortest_distance_across_A": "The shortest distance between an atom of the substrate and one of the film.", "interface_dipole_eV": "How far joining raises the film's levels against the substrate's, from where a common vacuum level puts them."}, "search": ["the learned potential PET-MAD, with D3's dispersion, relaxed 32 placings, and has a work of separation of 0.32 J/m² for this one", "Sb₂Te₂Se ends, before relaxing and in one cell of its face, in Te, Sb at 1.7 Å", "WSe₂ ends, before relaxing and in one cell of its face, in Se, W at 1.7 Å"], "other_endings": [], "bonding": "shortest distance across 3.66 Å (Se–Te, the film's atom first); contacts within 1.17 times their covalent radii and 0.7 Å of both atoms' shortest: none", "structure": {"cell_A": [[8.398, 0.0, 0.0], [-4.199, 7.273, 0.0], [0.0, 0.0, 69.12]], "symbols": "Te Sb Se Sb Te Te Sb Se Sb Te Te Sb Se Sb Te Te Sb Se Sb Te Te Sb Se Sb Te Te Sb Se Sb Te Te Sb Se Sb Te Te Sb Se Sb Te Te Sb Se Sb Te Te Sb Se Sb Te Te Sb Se Sb Te Te Sb Se Sb Te Se W Se Se W Se Se W Se Se W Se Se W Se Se W Se Se W Se Se W Se Se W Se Se W Se Se W Se Se W Se Se W Se Se W Se Se W Se Se W Se Se W Se Se W Se Se W Se Se W Se Se W Se Se W Se Se W Se Se W Se Se W Se Se W Se Se W Se Se W Se", "substrate_atoms": 60, "positions_from_the_learned_potential_A": [[2.1, 3.64, 7.28], [2.1, 1.21, 9.0], [0.01, 2.43, 10.8], [2.1, 3.64, 12.59], [2.1, 1.21, 14.33], [-0.0, 2.42, 17.44], [0.0, 0.0, 19.17], [2.1, 1.21, 20.95], [-0.0, 2.42, 22.73], [0.0, 0.0, 24.47], [2.1, 1.21, 27.58], [0.0, 2.42, 29.31], [0.0, 0.0, 31.1], [2.09, 1.22, 32.9], [-0.01, 2.43, 34.63], [0.0, 7.27, 7.28], [0.0, 4.85, 9.0], [-2.09, 6.06, 10.8], [-0.0, 7.27, 12.59], [0.0, 4.85, 14.33], [-2.1, 6.06, 17.44], [-2.1, 3.64, 19.17], [-0.0, 4.85, 20.95], [-2.1, 6.06, 22.73], [-2.1, 3.64, 24.47], [-0.0, 4.85, 27.58], [-2.1, 6.06, 29.31], [6.3, 3.63, 31.1], [-0.01, 4.85, 32.9], [-2.13, 6.06, 34.61], [-2.09, 3.64, 7.28], [6.3, 1.21, 9.0], [4.2, 2.43, 10.8], [6.3, 3.64, 12.59], [6.3, 1.21, 14.33], [4.2, 2.42, 17.44], [4.2, 0.0, 19.17], [6.3, 1.21, 20.95], [4.2, 2.42, 22.73], [4.2, 0.0, 24.47], [6.3, 1.21, 27.58], [4.2, 2.42, 29.31], [4.2, 0.0, 31.1], [6.29, 1.21, 32.9], [4.21, 2.44, 34.62], [-4.19, 7.27, 7.28], [4.2, 4.85, 9.0], [2.11, 6.06, 10.8], [4.2, 7.27, 12.59], [4.2, 4.85, 14.33], [2.1, 6.06, 17.44], [2.1, 3.64, 19.17], [4.2, 4.85, 20.95], [2.1, 6.06, 22.73], [2.1, 3.64, 24.47], [4.2, 4.85, 27.58], [2.1, 6.06, 29.31], [2.09, 3.64, 31.1], [4.19, 4.85, 32.88], [2.1, 6.04, 34.62], [2.16, 0.44, 61.84], [-1.44, 5.98, 60.12], [2.16, 0.44, 58.41], [-1.45, 5.99, 55.06], [2.15, 0.45, 53.35], [-1.45, 5.99, 51.64], [2.15, 0.45, 48.36], [-1.45, 5.99, 46.65], [2.15, 0.45, 44.94], [-1.44, 5.99, 41.6], [2.16, 0.45, 39.89], [-1.43, 5.99, 38.18], [-0.24, 2.51, 61.84], [0.36, 0.78, 60.12], [-0.24, 2.51, 58.41], [0.35, 0.79, 55.06], [-0.25, 2.52, 53.35], [0.35, 0.79, 51.64], [-0.25, 2.53, 48.36], [0.35, 0.79, 46.65], [-0.25, 2.53, 44.94], [0.36, 0.79, 41.59], [-0.24, 2.52, 39.88], [0.36, 0.79, 38.17], [3.36, 6.67, 61.84], [3.96, 4.94, 60.12], [3.36, 6.67, 58.41], [3.95, 4.95, 55.06], [3.35, 6.68, 53.35], [3.95, 4.95, 51.64], [3.35, 6.68, 48.36], [3.95, 4.95, 46.65], [3.35, 6.68, 44.94], [3.96, 4.95, 41.59], [3.36, 6.68, 39.88], [3.96, 4.95, 38.17], [-2.64, 4.59, 61.84], [6.36, 2.86, 60.12], [-2.64, 4.59, 58.41], [6.35, 2.87, 55.06], [-2.65, 4.6, 53.35], [6.35, 2.87, 51.64], [-2.65, 4.6, 48.36], [6.35, 2.87, 46.65], [-2.65, 4.6, 44.94], [6.36, 2.87, 41.59], [-2.64, 4.6, 39.89], [6.36, 2.87, 38.17], [5.16, 1.48, 61.84], [1.56, 7.02, 60.12], [5.16, 1.47, 58.41], [1.55, 7.03, 55.06], [5.15, 1.48, 53.35], [1.55, 7.03, 51.64], [5.15, 1.49, 48.36], [1.55, 7.03, 46.65], [5.15, 1.49, 44.94], [1.56, 7.03, 41.6], [5.16, 1.49, 39.89], [1.56, 7.03, 38.18], [0.36, 5.63, 61.84], [0.96, 3.9, 60.12], [0.36, 5.63, 58.41], [0.95, 3.91, 55.06], [0.35, 5.64, 53.35], [0.95, 3.91, 51.64], [0.35, 5.64, 48.36], [0.95, 3.91, 46.65], [0.35, 5.64, 44.94], [0.96, 3.91, 41.59], [0.36, 5.64, 39.89], [0.96, 3.91, 38.17], [2.76, 3.55, 61.84], [3.36, 1.82, 60.12], [2.76, 3.55, 58.41], [3.35, 1.83, 55.06], [2.75, 3.56, 53.35], [3.35, 1.83, 51.64], [2.75, 3.57, 48.36], [3.35, 1.83, 46.65], [2.75, 3.56, 44.94], [3.36, 1.83, 41.6], [2.76, 3.57, 39.88], [3.35, 1.83, 38.18]], "relaxed_positions_A": [[2.1, 3.64, 7.28], [2.1, 1.21, 9.0], [0.01, 2.43, 10.8], [2.1, 3.64, 12.59], [2.1, 1.21, 14.33], [0.0, 2.42, 17.44], [0.0, 0.0, 19.17], [2.1, 1.21, 20.95], [0.0, 2.42, 22.73], [0.0, 0.0, 24.47], [2.1, 1.21, 27.58], [0.0, 2.42, 29.31], [-0.0, 0.01, 31.1], [2.1, 1.21, 32.88], [-0.01, 2.44, 34.62], [0.0, 7.27, 7.28], [0.0, 4.85, 9.0], [-2.09, 6.06, 10.8], [0.0, 7.27, 12.59], [0.0, 4.85, 14.33], [-2.1, 6.06, 17.44], [-2.1, 3.64, 19.17], [0.0, 4.85, 20.95], [-2.1, 6.06, 22.73], [-2.1, 3.64, 24.47], [0.0, 4.85, 27.58], [-2.1, 6.06, 29.31], [6.29, 3.63, 31.1], [0.0, 4.84, 32.88], [-2.13, 6.07, 34.6], [-2.09, 3.64, 7.28], [6.3, 1.21, 9.0], [4.2, 2.43, 10.8], [6.3, 3.64, 12.59], [6.3, 1.21, 14.33], [4.2, 2.42, 17.44], [4.2, 0.0, 19.17], [6.3, 1.21, 20.95], [4.2, 2.42, 22.73], [4.2, 0.0, 24.47], [6.3, 1.21, 27.58], [4.2, 2.42, 29.31], [4.19, 0.01, 31.1], [6.3, 1.21, 32.89], [4.2, 2.44, 34.61], [-4.19, 7.27, 7.28], [4.2, 4.85, 9.0], [2.11, 6.06, 10.8], [4.2, 7.27, 12.59], [4.2, 4.85, 14.33], [2.1, 6.06, 17.44], [2.1, 3.64, 19.17], [4.2, 4.85, 20.95], [2.1, 6.06, 22.73], [2.1, 3.64, 24.47], [4.2, 4.85, 27.58], [2.1, 6.06, 29.31], [2.08, 3.64, 31.09], [4.2, 4.84, 32.86], [2.09, 6.05, 34.61], [2.16, 0.44, 61.81], [-1.44, 5.98, 60.09], [2.16, 0.44, 58.38], [-1.45, 5.99, 55.03], [2.15, 0.45, 53.32], [-1.45, 5.99, 51.61], [2.15, 0.45, 48.33], [-1.45, 5.99, 46.62], [2.15, 0.45, 44.91], [-1.44, 5.99, 41.61], [2.16, 0.45, 39.9], [-1.43, 5.99, 38.19], [-0.24, 2.52, 61.81], [0.36, 0.79, 60.09], [-0.24, 2.52, 58.38], [0.35, 0.79, 55.03], [-0.25, 2.53, 53.32], [0.35, 0.79, 51.61], [-0.25, 2.53, 48.33], [0.35, 0.8, 46.62], [-0.25, 2.53, 44.91], [0.36, 0.79, 41.6], [-0.24, 2.52, 39.88], [0.36, 0.79, 38.17], [3.36, 6.67, 61.81], [3.96, 4.94, 60.09], [3.36, 6.67, 58.38], [3.95, 4.95, 55.03], [3.35, 6.68, 53.32], [3.95, 4.95, 51.61], [3.35, 6.69, 48.33], [3.95, 4.95, 46.62], [3.35, 6.68, 44.91], [3.96, 4.95, 41.6], [3.36, 6.68, 39.89], [3.96, 4.95, 38.17], [-2.64, 4.6, 61.81], [6.36, 2.86, 60.09], [-2.64, 4.59, 58.38], [6.35, 2.87, 55.03], [-2.65, 4.6, 53.32], [6.35, 2.87, 51.61], [-2.65, 4.61, 48.33], [6.35, 2.88, 46.62], [-2.65, 4.61, 44.91], [6.36, 2.87, 41.6], [-2.64, 4.6, 39.89], [6.36, 2.87, 38.17], [5.16, 1.48, 61.81], [1.56, 7.02, 60.09], [5.16, 1.48, 58.38], [1.55, 7.03, 55.03], [5.15, 1.49, 53.32], [1.55, 7.03, 51.61], [5.15, 1.49, 48.33], [1.55, 7.03, 46.62], [5.15, 1.49, 44.91], [1.56, 7.03, 41.61], [5.16, 1.49, 39.89], [1.56, 7.03, 38.19], [0.36, 5.63, 61.81], [0.96, 3.9, 60.09], [0.36, 5.63, 58.38], [0.95, 3.91, 55.03], [0.35, 5.64, 53.32], [0.95, 3.91, 51.61], [0.35, 5.65, 48.33], [0.95, 3.91, 46.62], [0.35, 5.65, 44.91], [0.96, 3.91, 41.6], [0.36, 5.64, 39.9], [0.96, 3.91, 38.17], [2.76, 3.56, 61.81], [3.36, 1.83, 60.09], [2.76, 3.56, 58.38], [3.35, 1.83, 55.03], [2.75, 3.57, 53.32], [3.35, 1.83, 51.61], [2.75, 3.57, 48.33], [3.35, 1.84, 46.62], [2.75, 3.57, 44.91], [3.36, 1.83, 41.61], [2.76, 3.57, 39.89], [3.35, 1.83, 38.19]], "largest_force_eV_per_A": 0.024}, "notes_on_the_results": {"warnings": ["Over the whole zone, and with spin–orbit coupling, HSE06 leaves Sb₂Te₂Se next to no gap, so it has no band edges to line up."], "why_null": "Values of hse06_gap_eV, bare_ionisation_energy_eV, bare_electron_affinity_eV, valence_offset_eV, conduction_offset_eV and alignment that aren't known to be sound are left out."}, "run_times": ["structure search with the learned potential PET-MAD and D3 (144 atoms): 97 s on 16 vCPUs (Intel Xeon).", "r²SCAN+rVV10 potentials and edges of a bulk crystal in our DFT code, 2 runs (5 to 6 atoms): 6 to 9 s each on 16 vCPUs (AMD EPYC).", "HSE06 band edges of a bulk crystal in our DFT code, 2 runs (5 to 6 atoms): 10 to 15 s each on 16 vCPUs (AMD EPYC).", "r²SCAN+rVV10 relaxation of a slab in our DFT code, 3 runs (60 to 144 atoms): 36 to 236 s each on 16 vCPUs (AMD EPYC).", "r²SCAN+rVV10 single point of a slab in our DFT code, 3 runs (60 to 144 atoms): 48 to 977 s each on 16 vCPUs (Intel Xeon).", "HSE06 band edges of Sb₂Te₂Se, at listed points and over the zone, in our DFT code (5 atoms): 17 s on 16 vCPUs (AMD EPYC).", "HSE06 band edges of Sb₂Te₂Se over the zone, without and with spin–orbit coupling, each started from r²SCAN, in our DFT code (5 atoms): 66 s on 16 vCPUs (Intel Xeon).", "HSE06 band edges of WSe₂, at listed points and over the zone, in our DFT code (6 atoms): 14 s on 16 vCPUs (AMD EPYC)."]}